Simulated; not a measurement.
{"formula": "V2Pt", "space_group": "Fmmm", "property": "magnetic ground state among collinear orders", "method": {"name": "r²SCAN", "program": "dft", "known_error": "On metals of V to Ni other than oxides and halides in our tests, it told rightly whether a magnet has a net moment or is an antiferromagnet in 82 of 96, made strong magnets' net moments 14% too large on average, and gave moments to 13 of 22 that have no magnetic order. Its competing phases and elements may have used any of our builds. Put on one zero, their energies agreed within 0.13 meV per atom in nine of ten, but about one magnetic run in fifty ended in another state."}, "notes": ["The moments are spins alone, and a site's is that within a sphere whose radius is about 0.4 of its atom's shortest bond.", "The values with spin–orbit coupling rest on a further run, with no atom moved and the spins started along c. All the others leave it out.", "Plain r²SCAN's moments in the antiferromagnetic metals that we tested were about right where the measured ones are large, but 1 to 2 μB too high where those are about 2 μB or less. Plain r²SCAN also gives moments, small or large, to many metals that have no magnetic order."], "caution": "Some of these results are doubtful; see the notes after them.", "structure": {"cell": {"a": 3.696, "b": 3.829, "c": 11.926}, "sites": [["V", "8i", 0, 0, 0.3349], ["Pt", "4a", 0, 0, 0]], "relaxed_in": "r²SCAN", "starting_structure": "a guess, made by putting other elements into a structure that a learned potential had relaxed, and scaling its cell"}, "values": {"magnetic_order": "antiferromagnetic", "kind_of_order_is_decided_in_this_method": false, "net_moment_μB_per_formula_unit": 0.0, "site_moments_μB": {"V": [0.67, -0.67]}, "with_spin_orbit": {"sizes_of_spin_moments_μB": {"V": 0.63}}, "without_it_on_the_same_k_points": {"sizes_of_spin_moments_μB": {"V": 0.67}}, "list_of_orders": [{"order": "parallel spins (0.2 μB on V)", "energy_meV_per_magnetic_atom": 0}, {"order": "spins opposed in none of the V–V pairs at 2.66 Å and all at 3.94 Å (0.2 μB on V)", "energy_meV_per_magnetic_atom": 2.2}, {"order": "the ground state's order (spins opposed in all of the V–V pairs at 2.66 Å and none at 3.94 Å)", "energy_meV_per_magnetic_atom": 3.4}, {"order": "no moments", "energy_meV_per_magnetic_atom": 4.6}]}, "ground_state": {"method": "r²SCAN", "program": "dft", "energy_above_hull_meV_per_atom": 169}, "notes_on_the_results": {"notes": ["By their coarse meshes of k-points, the list's energies can be several meV off.", "The crystal's relaxation moved far from the starting structure.", "Another structure of this formula, one built by analogy with a form of Nb₂Pt, in space group P4_2/mnm, lies 67 meV per atom below the crystal.", "The magnetic order is undecided, since the lowest states are too close to rank with confidence. One of them has a net moment of 0.5 μB per formula unit, and the values are for another. Spins are opposed in all of the V–V pairs at 2.66 Å and in all at 2.74 Å. The spins form alternating (100) layers, 1.8 Å apart. DFT often gives a metal weak moments that the real one lacks, so this one's may not be real.", "This is the lowest state found from 14 collinear starts. The list's distances and energies, per V, are from rougher runs with fewer k-points, on the structure relaxed from parallel spins. With the two compared states relaxed and with the full k-points, this state lies 0.7 meV per V below parallel spins."]}}